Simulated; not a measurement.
{"formula": "Pd2Pt6Al", "space_group": "P4_2/mnm", "property": "Bader charges", "method": {"name": "r²SCAN, with Bader's analysis of the density", "program": "our DFT code", "known_error": "In our tests on over 100 crystals, our DFT code's and VASP's mean charges of an element differed by 0.01 e in the median, and by about 0.3 e at most, in perchlorates, where our DFT code's match a calculation with all the electrons."}, "notes": ["Sites are numbered by element in the order of the structure's list, and are given only where an element's atoms differ by 0.05 e or more.", "A Bader charge is not an oxidation state: in a salt it's usually smaller, and in an alloy it also counts how the atoms share the space.", "Our own script averages the atoms' charges, and gives any maximum of the density on a bond between two like atoms of a non-metal or metalloid to those atoms.", "Electrons between the atoms, as in an electride, count as an atom's unless the density has a maximum there.", "The values leave out spin–orbit coupling."], "structure": {"cell": {"a": 8.307, "c": 3.89}, "sites": [["Pd", "4f", 0.3365, 0.3365, 0], ["Pt", "4g", 0.3378, 0.6622, 0], ["Pt", "8i", -0.0013, 0.6707, 0], ["Al", "2a", 0, 0, 0]], "relaxed_in": "r²SCAN", "starting_structure": "a guess, made by putting other elements into another crystal's structure, and relaxing or resizing it with learned potentials"}, "values": {"mean_charges_e": {"Pd": -0.08, "Pt": -0.34, "Al": 2.18}, "charges_of_unlike_sites_e": {"Pt1": -0.45, "Pt2": -0.28}, "mean_basin_volumes_Å3": {"Pd": 14.4, "Pt": 16.7, "Al": 5.1}}, "ground_state": {"method": "r²SCAN", "program": "our DFT code", "energy_above_hull_meV_per_atom": 2, "magnetic_order": "none"}, "run_times": {"this_property": ["Our DFT code, r²SCAN single point with Bader charges (18 atoms, 350 k-points): 27 s on 16 vCPUs (Intel Xeon)."]}}